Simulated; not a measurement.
{"title": "La dissolved in ordered Ta₄N₃", "series": ["Guests in ordered Ta₄N₃, on the Ta site", "La in conducting nitrides, on a metal's site"], "method": "Plane-wave PAW DFT in our DFT code, in a neutral periodic cell of the ideal crystal, of fixed size, at 0 K, with no zero-point energy or spin–orbit coupling. The learned potential PET-MAD-S 1.6 proposed starting structures, and gives none of the values. r²SCAN relaxed them with quicker settings: a 2×2×2 k-mesh, a smearing of 0.2 eV, coarser grids, larger cores for a host's late metals, and plane waves that fade out around 390 eV. r²SCAN's energies are single points at those structures, on a 6×6×6 mesh (interpolated from a coarser one) with that cutoff at 510 eV and a search for lower electronic and magnetic states, and are extrapolated from a smearing of 0.1 eV to none. PBEsol, RPBE and optB86b-vdW gave single points on the coarse mesh, with spin only where r²SCAN has moments and with those structures stretched to each one's own lattice, and take r²SCAN's correction for the mesh. Tantalum has 13 valence electrons.", "definitions": "A solution energy is that of putting one guest atom in the crystal, and is positive where that costs energy. The guest comes from double hexagonal close-packed La. A removed host atom joins its own pure element (body-centred cubic Ta; N₂ gas), so energies for different sites aren't for one equilibrium. A relaxation volume is by how much the defect would swell the crystal at a fixed shape (which the bulk modulus also assumes), from the cell's pressure. The strain energy is roughly what that swelling would take off the solution energy, and hasn't been taken off.", "known_errors": "These solution energies haven't been checked against measurements. In tests, a final mesh 1.6 times as dense moved 9 solution energies by 0.03 eV on average (0.9% of their size, and 0.06 eV at most). Cells of twice the size moved 15 solution energies by 0.05 eV on average (1.4% of their size, and 0.19 eV at most). VASP in our DFT code's place moved 9 solution energies by 0.01 eV on average (0.3% of their size, and 0.03 eV at most).", "host": {"name": "ordered Ta₄N₃", "structure": "Nb₄N₃ type, which is rock salt with ordered vacancies on a quarter of the nitrogen sites", "space_group": "I4/mmm (139)", "r²SCAN lattice constants, Å": [4.381, 4.381, 8.578], "r²SCAN bulk modulus, GPa": 324, "supercell": "112 sites, at least 12.26 Å from their images", "formation energy, eV per atom": {"r²SCAN": -1.06, "PBEsol": -1.1, "RPBE": -0.75, "optB86b-vdW": -1.09}, "r²SCAN mean Bader charges, e": {"Ta": 1.41, "N": -1.89}}, "sites": {"on the Ta site": {"solution energy, eV": {"against pure Ta": {"r²SCAN": 1.53, "PBEsol": 1.6, "RPBE": 1.33, "optB86b-vdW": 1.4}}, "agreement": "r²SCAN, PBEsol, RPBE and optB86b-vdW put it from 1.33 to 1.60 eV, a spread of 18% of r²SCAN's value.", "in r²SCAN": {"guest's nearest atoms' distances, Å": {"N": [2.38, 2.38, 2.38, 2.38, 2.49], "Ta": [3.05, 3.06, 3.06, 3.06]}, "guest's Bader charge, e": 1.3, "guest's Bader volume, Å³": 16.0, "guest's moment, μB": 0.0, "relaxation volume, Å³": 11.8, "those distances in the perfect crystal, Å": {"N": [2.2, 2.2, 2.2, 2.2, 2.3]}, "guest's distance from the site, Å": 0.05, "largest move of a host atom, Å": 0.19, "strain energy of the fixed cell, eV": 0.11, "atoms around the guest (x y z from it, Å)": "N -2.37 0.00 0.18; N 0.00 2.38 0.18; N 2.38 0.00 0.18; N 0.00 -2.38 0.18; N 0.00 0.00 2.49; Ta -2.32 0.00 -1.99; Ta 0.00 -2.32 -1.99; Ta 0.00 2.32 -1.99; Ta 2.32 0.00 -1.99; Ta 2.22 -2.21 0.36; Ta -2.21 -2.21 0.36; Ta 2.22 2.21 0.36; Ta -2.21 2.21 0.36; Ta -2.20 0.00 2.34; Ta 0.00 2.20 2.34; Ta 0.00 -2.20 2.34; Ta 2.20 0.00 2.34", "each Wyckoff site's energy over the lowest, with the quicker settings, eV": [["4c", 1.67], ["4e", 0.0]]}}}, "notes_on_the_results": {"doubts": ["In r²SCAN this ideal crystal would gain by forming vacancies at any chemical potentials, so a real one probably differs from it, and nothing is given for an equilibrium."]}, "run_times": ["r²SCAN relaxation of the perfect supercell, in our DFT code (112 atoms): 73 s on 16 vCPUs (AMD EPYC).", "r²SCAN single points at the full cutoff, on the fine mesh with a search for lower electronic states, and on the coarse mesh, in our DFT code (112 atoms): 1,028 s on 16 vCPUs (AMD EPYC).", "single points in PBEsol, RPBE, optB86b-vdW, in our DFT code (112 atoms): 108 s on 8 vCPUs (AMD EPYC).", "relaxations of a reference crystal or molecule in each functional, in our DFT code, 8 runs (1 to 7 atoms): 5 to 128 s each on 8 vCPUs (AMD EPYC).", "a search for single sites' forms with the learned potential PET-MAD-S 1.6, which only proposes structures (112 atoms): 292 s on 4 vCPUs (AMD EPYC).", "r²SCAN relaxations of one site, in our DFT code (112 atoms): 394 s on 8 vCPUs (AMD EPYC 9755).", "r²SCAN single points at the full cutoff, on the fine mesh with a search for lower electronic states, and on the coarse mesh, in our DFT code (112 atoms): 52 s on one H100.", "single points in PBEsol, RPBE, optB86b-vdW, in our DFT code (112 atoms): 10 s on one H100."]}